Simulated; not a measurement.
{"subject": "Segregation of W to the Σ5 (210)[001] symmetric tilt boundary of Mo (bcc)", "series": ["Guests at the Σ5 (210)[001] symmetric tilt boundary of Mo (bcc), in which the guest changes", "W at the grain boundaries of Mo (bcc), in which the boundary changes", "W at the Σ5 (210)[001] symmetric tilt boundary of bcc metals, in which the host changes"], "method": "Plane-wave PAW r²SCAN, at a cutoff of 450 eV, with no spin–orbit coupling, zero-point energy or entropy. The periodic cell has 146 sites and one guest for every 0.89 nm² of the boundary, 7.0 Å from its images. Its size is fixed, and its second boundary, whose atoms are held, is 13.1 Å away. The learned potential PET-MAD proposed forms at the boundary from 38 starts. r²SCAN relaxed 13 of those forms, mostly the likeliest to be lowest. The perfect crystal, in a cell of 128 sites, was searched likewise. The starts had the guest both on sites and in holes, and an atom that it replaces goes to the perfect crystal. A guest beside a vacancy wasn't tried, and a large one may lie lower there. Relaxations ran to 0.015 eV/Å, looser than the program's default, on 4 k-points with a Gaussian smearing of 0.25 eV. Each energy is a single point on 24 k-points, at a smearing of 0.15 eV, with a search for lower electronic states, extrapolated to no smearing. In those the program solves a few k-points and interpolates to the rest, which isn't its default, and the search's trials take a coarser mesh. The other cells' meshes are about as dense. The other methods are such single points on r²SCAN's lowest structures, scaled to their own volume of Mo: PBEsol (330 eV, lengths × 0.9932) and RPBE (330 eV, lengths × 1.008). Neighbours are an element's atoms up to 1.25 times as far as its nearest. A segregation energy is a form's energy less that of the guest's lowest form in the perfect crystal, so a negative one means that the boundary binds it. Whether the guest would dissolve or precipitate isn't tested.", "known_errors": "In our tests on 14 cases in metals, twice the area moved the lowest segregation energy by 0.04 eV on average (6% of the mean size, and at most 0.20 eV), and the change in the work of separation by 0.05 eV on average (5% of the mean size, and at most 0.39 eV). Harder searches on other potentials found a form over 0.05 eV lower, in the bulk or at the boundary, in none of 40 random cases, and on the faces in 1 of 40.", "lab_check": "This sort missed its lab check, of segregation energies in metals. Differences between guests' enthalpies in one metal were off by 0.43 eV, or 139% of their measured size. The median of three of our higher-energy boundaries stood for a polycrystal. Ours is the lowest site's energy at 0 K, while a measurement is made hot, and averages over many sites.", "clean_boundary": {"method": "r²SCAN", "crystal": "bcc", "sigma": 5, "disorientation_deg": 36.87, "energy_J_m2": 2.16, "excess_volume_A": 0.24, "work_of_separation_J_m2": 4.6, "roomiest_hole_radius_A": 2.07, "roomiest_hole_radius_in_the_bulk_A": 1.76, "repeat_in_coincidence_cells": 4, "found_by": "A search of 8,089 trials on interatomic potentials, ranked by the learned PET-MAD, varied the grains' slide, the boundary's number of atoms and its repeat, at the crystal's composition. r²SCAN relaxed the lowest candidates, and this is the lowest of those that ended soundly, or the simplest that ties with it. Another form lies within 3% of its energy."}, "in_the_perfect_crystal": [{"form": "in place of Mo", "r²SCAN": {"site_without_the_guest": {"neighbours": "14 Mo at a mean 2.91 Å", "Voronoi_volume_A3": 15.6}, "guest_to_neighbours_A": {"Mo": [2.73, 2.73, 2.73, 2.73, 2.73, 2.73, 2.73, 2.73, 3.15, 3.15, 3.15, 3.15, 3.15, 3.15]}, "guest_Voronoi_volume_A3": 15.7, "largest_move_of_the_host_A": 0.0, "guest_Bader_charge_e": -0.18}}], "at_the_boundary": [{"form": "in place of Mo, 3.7 Å from the plane", "such_places_per_nm2": 2.25, "r²SCAN": {"site_without_the_guest": {"neighbours": "14 Mo at a mean 2.92 Å", "Voronoi_volume_A3": 16.0}, "guest_to_neighbours_A": {"Mo": [2.71, 2.71, 2.74, 2.74, 2.77, 2.78, 2.8, 2.83, 3.05, 3.12, 3.15, 3.15, 3.17, 3.19]}, "guest_Voronoi_volume_A3": 16.0, "largest_move_of_the_host_A": 0.04, "guest_Bader_charge_e": -0.14, "segregation_energy_eV": -0.01}}, {"form": "in place of Mo, 3.7 Å from the plane", "such_places_per_nm2": 2.25, "r²SCAN": {"site_without_the_guest": {"neighbours": "14 Mo at a mean 2.92 Å", "Voronoi_volume_A3": 15.9}, "guest_to_neighbours_A": {"Mo": [2.71, 2.72, 2.73, 2.73, 2.74, 2.77, 2.79, 2.89, 3.05, 3.09, 3.15, 3.15, 3.16, 3.18]}, "guest_Voronoi_volume_A3": 15.9, "largest_move_of_the_host_A": 0.02, "guest_Bader_charge_e": -0.15, "segregation_energy_eV": 0.0}}, {"form": "in place of Mo, 3.7 Å from the plane", "such_places_per_nm2": 2.25, "r²SCAN": {"site_without_the_guest": {"neighbours": "14 Mo at a mean 2.91 Å", "Voronoi_volume_A3": 15.9}, "guest_to_neighbours_A": {"Mo": [2.71, 2.72, 2.73, 2.73, 2.73, 2.76, 2.79, 2.88, 3.06, 3.06, 3.15, 3.15, 3.16, 3.17]}, "guest_Voronoi_volume_A3": 15.9, "largest_move_of_the_host_A": 0.05, "guest_Bader_charge_e": -0.16, "segregation_energy_eV": 0.01}}, {"form": "in place of Mo, 3.1 Å from the plane", "such_places_per_nm2": 2.25, "r²SCAN": {"site_without_the_guest": {"neighbours": "14 Mo at a mean 2.91 Å", "Voronoi_volume_A3": 15.4}, "guest_to_neighbours_A": {"Mo": [2.66, 2.67, 2.71, 2.71, 2.72, 2.72, 2.73, 2.73, 3.11, 3.12, 3.15, 3.15, 3.23, 3.32]}, "guest_Voronoi_volume_A3": 15.4, "largest_move_of_the_host_A": 0.02, "guest_Bader_charge_e": -0.15, "segregation_energy_eV": 0.01}}, {"form": "in place of Mo, 3.7 Å from the plane", "such_places_per_nm2": 2.25, "r²SCAN": {"site_without_the_guest": {"neighbours": "14 Mo at a mean 2.91 Å", "Voronoi_volume_A3": 15.8}, "guest_to_neighbours_A": {"Mo": [2.71, 2.72, 2.72, 2.72, 2.73, 2.74, 2.83, 2.86, 3.04, 3.05, 3.15, 3.15, 3.17, 3.17]}, "guest_Voronoi_volume_A3": 15.8, "largest_move_of_the_host_A": 0.02, "guest_Bader_charge_e": -0.16, "segregation_energy_eV": 0.02}}, {"form": "in place of Mo, 3.1 Å from the plane", "such_places_per_nm2": 2.25, "r²SCAN": {"site_without_the_guest": {"neighbours": "13 Mo at a mean 2.88 Å", "Voronoi_volume_A3": 15.5}, "guest_to_neighbours_A": {"Mo": [2.66, 2.66, 2.7, 2.72, 2.72, 2.72, 2.73, 2.73, 3.11, 3.11, 3.15, 3.16, 3.25]}, "guest_Voronoi_volume_A3": 15.5, "largest_move_of_the_host_A": 0.11, "guest_Bader_charge_e": -0.16, "segregation_energy_eV": 0.03}}, {"form": "in place of Mo, 2.5 Å from the plane (the tightest site)", "such_places_per_nm2": 2.25, "r²SCAN": {"site_without_the_guest": {"neighbours": "13 Mo at a mean 2.85 Å", "Voronoi_volume_A3": 15.2}, "guest_to_neighbours_A": {"Mo": [2.62, 2.63, 2.64, 2.66, 2.72, 2.72, 2.78, 2.79, 3.05, 3.08, 3.1, 3.13, 3.18]}, "guest_Voronoi_volume_A3": 15.3, "largest_move_of_the_host_A": 0.02, "guest_Bader_charge_e": -0.18, "segregation_energy_eV": 0.08}}, {"form": "in place of Mo, 1.4 Å from the plane (the roomiest site)", "such_places_per_nm2": 2.25, "r²SCAN": {"site_without_the_guest": {"neighbours": "15 Mo at a mean 3.06 Å", "Voronoi_volume_A3": 18.1}, "guest_to_neighbours_A": {"Mo": [2.71, 2.79, 2.79, 2.8, 2.84, 2.9, 2.99, 3.08, 3.14, 3.27, 3.27, 3.28, 3.3, 3.31, 3.33]}, "guest_Voronoi_volume_A3": 18.0, "largest_move_of_the_host_A": 0.06, "guest_Bader_charge_e": -0.11, "segregation_energy_eV": 0.11}}], "lowest_form": {"segregation_energy_eV": {"r²SCAN": -0.01, "PBEsol": -0.01, "RPBE": -0.01}, "agreement": "In r²SCAN, PBEsol and RPBE the value is within 0.05 eV of zero."}, "cohesion": {"method": "The cell is parted at the weakest cut that was found for the clean boundary (others may be as weak) by 13 Å of vacuum, with a dipole correction, and relaxed. The change in the work of separation is the guest's energy on the faces less that in its lowest form at the boundary (Rice and Wang's measure), so a positive one strengthens it and a negative one embrittles it. This is ideal brittle parting, with no plasticity, and it matters only as far as the guest gathers there. r²SCAN relaxed 7 of the potential's forms on the faces. Some places that would also draw an added Mo atom out of the perfect crystal aren't counted for an added guest.", "lab_check": "This sort passed its lab check, of the sign of a guest's effect on cohesion in metals. Most of those measurements are loose, and the size of the change is unchecked.", "with_the_guest_in_its_lowest_form_on_or_just_under_either_face": {"form": "in place of Mo, 1.8 Å beneath the outermost plane of a face", "r²SCAN": {"site_without_the_guest": {"neighbours": "11 Mo at a mean 2.82 Å", "Voronoi_volume_A3": 15.8}, "guest_to_neighbours_A": {"Mo": [2.56, 2.56, 2.75, 2.75, 2.76, 2.76, 2.78, 2.78, 3.05, 3.13, 3.13, 3.15]}, "guest_Voronoi_volume_A3": 15.8, "largest_move_of_the_host_A": 0.02, "guest_Bader_charge_e": -0.05, "change_in_work_function_eV": 0.0, "segregation_energy_eV": 0.0}, "change_in_work_of_separation_eV_per_guest": {"r²SCAN": 0.01, "PBEsol": 0.01, "RPBE": 0.01}, "at_this_coverage": {"r²SCAN": {"J_m2": 0.0, "percent_of_the_clean_work": 0.0}}, "agreement": "In r²SCAN, PBEsol and RPBE the value is within 0.05 eV of zero."}, "with_the_guest_left_where_that_cut_finds_it": "That cut misses the guest, which stays 3.3 Å under a face."}, "structure": {"about": "The lowest form at the boundary, relaxed in r²SCAN, in Å, from the guest outwards. The boundary is normal to z.", "cell": [[12.603, 0.0, 0.0], [0.0, 7.045, 0.0], [0.0, 0.0, 26.192]], "atoms": "W 0.00 0.00 0.00; Mo 1.57 -2.07 -0.75; Mo -1.57 -2.07 -0.77; Mo 1.58 2.14 0.63; Mo -1.59 2.14 0.61; Mo 1.57 0.73 -2.16; Mo -1.58 0.73 -2.17; Mo -1.55 -0.74 2.22; Mo 1.54 -0.77 2.24; Mo -0.02 1.53 2.64; Mo -0.01 -2.80 1.38; Mo 3.15 0.00 -0.05; Mo -3.15 0.01 -0.07; Mo 0.00 -1.38 -2.85; Mo 0.00 2.83 -1.45; Mo 3.18 1.49 2.62; Mo -3.18 -2.77 1.21; Mo -3.20 1.49 2.61; Mo 3.20 -2.78 1.27; Mo 0.00 1.46 -4.25; Mo 3.15 -1.38 -2.88; Mo 3.15 2.83 -1.49; Mo -3.15 2.83 -1.52; Mo -3.15 -1.38 -2.91; Mo 0.08 -3.14 3.95; Mo 1.53 1.45 4.70; Mo -1.58 1.48 4.69; Mo -0.05 -0.68 5.16; Mo 4.72 -2.08 -0.80; Mo 4.69 -0.70 2.18; Mo -4.71 -0.68 2.15; Mo -4.73 -2.07 -0.81; Mo 4.74 2.13 0.58; Mo -4.74 2.14 0.56; Mo 1.58 -3.48 -3.58; Mo -1.58 -3.48 -3.60; Mo 4.73 0.72 -2.19; Mo 1.57 -0.69 -4.97; Mo -4.73 0.72 -2.21; Mo -1.58 -0.68 -4.99; Mo -2.42 -3.06 3.66; Mo 3.15 1.45 -4.27; Mo -3.15 1.45 -4.30; Mo 2.64 -3.13 3.77; Mo 3.15 -0.71 5.12; Mo -3.22 -0.73 5.09; Mo 6.30 0.01 -0.09; Mo 0.00 -2.77 -5.70; Mo -4.90 -3.14 3.38; Mo 4.67 1.49 4.69; Mo -4.74 1.52 4.67; Mo 1.56 2.15 -6.35; Mo -1.59 -2.77 6.11; Mo 1.54 -2.76 6.13; Mo 4.73 -3.49 -3.62; Mo -1.56 2.15 -6.37; Mo -4.72 -3.49 -3.63; Mo 4.73 -0.69 -5.02; Mo -4.73 -0.69 -5.04; Mo 0.00 0.00 -6.96; Mo 5.13 -3.14 3.51; Mo 6.30 1.44 2.61; Mo 6.30 -2.77 1.17; Mo -0.03 2.14 6.74; Mo -6.30 2.83 -1.54; Mo 6.30 -1.38 -2.93; Mo 3.15 -2.77 -5.72; Mo -3.15 -2.76 -5.74; Mo -1.62 0.01 7.38; Mo 1.54 0.01 7.40; Mo 3.13 0.01 -6.99; Mo 3.09 2.13 6.72; Mo -3.17 2.14 6.70; Mo -3.10 0.03 -7.07; Mo 6.30 1.45 -4.33; Mo 4.64 -2.79 6.02; Mo -4.74 -2.79 5.94; Mo 6.29 -0.77 5.06; Mo 4.71 2.14 -6.40; Mo -4.72 2.14 -6.42; Mo 1.59 -2.08 -7.93; Mo -0.04 -2.07 8.12; Mo -1.61 -2.05 -7.97; Mo 4.69 0.00 7.35; Mo -4.77 0.00 7.32; Mo 0.00 2.84 -8.40; Mo 3.12 -2.07 8.10; Mo -3.20 -2.07 8.08; Mo -6.30 -2.76 -5.78; Mo 1.43 0.39 -9.15; Mo 3.11 2.80 -8.40; Mo -1.13 0.38 -9.31; Mo -3.13 2.80 -8.41; Mo 6.26 2.14 6.68; Mo -1.61 2.84 8.83; Mo 1.54 2.83 8.85; Mo 4.76 -2.03 -8.01; Mo 6.29 0.04 -7.17; Mo -0.04 0.72 9.52; Mo -4.75 -1.99 -8.04; Mo 3.11 0.72 9.50; Mo -3.19 0.73 9.48; Mo 3.92 0.30 -9.44; Mo -3.63 0.38 -9.57; Mo 4.69 2.84 8.79; Mo -4.76 2.84 8.77; Mo 6.26 -2.07 8.06; Mo -1.62 -1.38 10.22; Mo 1.54 -1.38 10.24; Mo 6.28 2.77 -8.43; Mo 1.56 2.77 -10.45; Mo -1.64 2.80 -10.48; Mo -0.01 -1.99 -10.85; Mo 4.69 -1.38 10.19; Mo -4.77 -1.38 10.16; Mo 6.26 0.73 9.46; Mo -0.04 -3.49 10.94; Mo 3.08 -2.03 -10.88; Mo -6.20 0.39 -9.73; Mo -3.16 -2.05 -10.92; Mo -1.62 1.45 11.61; Mo 1.55 0.04 -11.72; Mo 1.53 1.45 11.64; Mo 4.73 2.80 -10.48; Mo -4.77 2.84 -10.49; Mo -3.19 -3.48 10.90; Mo 3.11 -3.49 10.92; Mo -1.67 0.03 -11.81; Mo -0.04 -0.69 12.35; Mo 4.69 1.45 11.58; Mo -4.77 1.46 11.55; Mo -0.04 2.14 -12.47; Mo -3.19 -0.68 12.30; Mo 3.10 -0.69 12.33; Mo 6.24 -2.08 -10.95; Mo 4.71 0.01 -11.90; Mo -4.77 0.00 -11.92; Mo 6.26 -3.48 10.88; Mo 3.13 2.15 -12.49; Mo -3.21 2.15 -12.51; Mo -1.61 -2.76 13.05; Mo 1.53 -2.76 13.09; Mo 6.26 -0.69 12.28; Mo 4.69 -2.77 13.02; Mo -4.76 -2.77 13.00; Mo 6.28 2.15 -12.53"}, "run_times": ["relaxations with the learned potential PET-MAD, which propose the guest's sites, 3 runs (128 to 146 atoms): 100 to 237 s each on 16 vCPUs (AMD EPYC).", "r²SCAN relaxation, 19 runs (128 to 146 atoms): 177 to 868 s each on 8 vCPUs (AMD EPYC, Intel Xeon).", "r²SCAN single point, with a search for lower electronic states, in the DFT code (128 atoms): 340 s on 16 vCPUs (AMD EPYC).", "r²SCAN single point, with a search for lower electronic states, in the DFT code, 13 runs (128 to 146 atoms): 34 to 74 s each on one H200.", "PBEsol stresses of the perfect crystal, for its lattice, in the DFT code (1 atoms): 5 s on 16 vCPUs (AMD EPYC).", "PBEsol single point, with a search for lower electronic states, in the DFT code, 6 runs (128 to 146 atoms): 21 to 42 s each on one H200.", "RPBE stresses of the perfect crystal, for its lattice, in the DFT code (1 atoms): 4 s on 16 vCPUs (AMD EPYC).", "RPBE single point, with a search for lower electronic states, in the DFT code, 5 runs (128 to 146 atoms): 20 to 38 s each on one H200.", "RPBE single point, with a search for lower electronic states, in the DFT code (128 atoms): 17 s on one H100.", "PBEsol single point, with a search for lower electronic states, in the DFT code (146 atoms): 406 s on 16 vCPUs (Intel Xeon).", "RPBE single point, with a search for lower electronic states, in the DFT code (146 atoms): 351 s on 16 vCPUs (AMD EPYC).", "r²SCAN relaxation, 5 runs (146 atoms): 12 to 17 s each on one H200.", "r²SCAN relaxation, 4 runs (146 atoms): 199 to 388 s each on 16 vCPUs (AMD EPYC, Intel Xeon).", "r²SCAN single point, with a search for lower electronic states, in the DFT code (146 atoms): 79 s on one H100."]}